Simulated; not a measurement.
{"formula": "LuCrOS2", "space_group": "C2/m", "property": "effective masses", "method": {"name": "r²SCAN without spin–orbit coupling or phonons, as the bare bands' conductivity masses, averaged over each edge's carriers at 300 K", "program": "The DFT code and BoltzTraP2 26.3.1", "known_error": "We have no test on magnets, whose masses depend strongly on the functional."}, "notes": ["A carrier's mass is the harmonic mean over directions.", "The distance to the next band is the least at one k-point, among the states within 0.1 eV of the edge.", "A density-of-states mass is that of one band with both spins which would hold as many carriers.", "r²SCAN puts lutetium's filled 4f level too high, so it may form the valence top here or mix into it, where a real crystal's doesn't.", "The moments are held in their order, which a real crystal may have lost at 300 K. Another order, even of nearly the same energy, can halve or double a heavy mass.", "Coordinates of k are in the reciprocal axes of the conventional cell.", "The remaining notes are on the crystal's structure and ground state.", "r²SCAN can choose the wrong magnetic order, or give one to a crystal that really has none."], "caution": "The crystal's structure or ground state is in some doubt; see the notes after the results.", "values": {"electron_mass_mₑ": 1.4, "electron_masses_by_direction_mₑ": {"at 10° from the normal to the ab plane": 1.0, "along b": 1.4, "at 10° from a": 2.4}, "electron_density_of_states_mass_mₑ": 1.5, "effective_density_of_conduction_states_at_300_K_per_cm3": 4.7e+19, "conduction_bottom_at": "near k = (1, 0.29, −0.5)", "distance_to_the_next_conduction_band_of_its_spin_eV": 0.38, "distance_to_the_conduction_bottom_of_the_other_spin_eV": 0.06, "hole_mass_mₑ": 0.41, "hole_masses_by_direction_mₑ": {"along b": 0.23, "at 3° from the normal to the bc plane": 0.35, "at 3° from c": 6.4}, "hole_density_of_states_mass_mₑ": 0.5, "effective_density_of_valence_states_at_300_K_per_cm3": 9e+18, "valence_top_at": "zone-boundary point k = (0, 0, 0.5)", "distance_to_the_next_valence_band_of_its_spin_eV": 0.61, "distance_to_the_valence_top_of_the_other_spin_eV": 0.04}, "structure": {"cell": {"a": 11.324, "b": 3.524, "c": 7.69, "beta": 91.54}, "sites": [["Lu", "4i", 0.2382, 0, 0.2989], ["Cr", "2a", 0, 0, 0], ["Cr", "2d", 0, 0.5, 0.5], ["O", "4i", 0.3317, 0, 0.5649], ["S", "4i", 0.0544, 0, 0.7019], ["S", "4i", 0.3581, 0, 0.9638]], "relaxed_in": "r²SCAN", "starting_structure": "a guess, made by putting other elements into another crystal's structure, and relaxing or resizing it with learned potentials"}, "ground_state": {"method": "r²SCAN", "program": "dft", "energy_above_hull_meV_per_atom": 53, "magnetic_order": "ferromagnetic"}, "notes_on_the_results": {"notes": ["The remaining notes are on the crystal's structure and ground state.", "Without a U, the gap in r²SCAN of a compound with moments on an open d shell can be several times too narrow."]}, "run_times": {"this_property": ["r²SCAN single point with band energies, 6 runs (10 atoms, 384 k-points, spin-polarised): from 15 s to 39 s (both of those: bands at 320 k-points) on 16 vCPUs, summing to 2.2 min.", "BoltzTraP2, band interpolation and Boltzmann transport (10 atoms, 5 bands, 618 irreducible k-points): 11 s on 4 vCPUs (AMD EPYC).", "Together these used 37 vCPU-minutes."]}}